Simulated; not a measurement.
{"formula": "NaAcTi2O6", "space_group": "Imm2", "property": "orbital make-up of the electronic states", "method": {"name": "r²SCAN, with Löwdin's projections of the states", "program": "our DFT code", "known_error": "In our tests on 61 crystals, our DFT code and VASP agreed within 0.05 eV on a centre and 1 point on a share nine times in ten, but another choice of orbitals often changes a share by 10 to 60% of itself, and typically moves a centre by 0.1 eV, or by 0.3 for an early metal's d and 0.7 for a metal's p."}, "notes": ["Our DFT code projects the states on free atoms' orbitals, made orthogonal by Löwdin's method, and our own script averages over energy, so counts and shares are approximate.", "A shell's centre is the mean energy of the middle 80% of its filled states, over all its element's atoms, and its marks are the means around their 10% and 90% points. Its count includes its share of the bonds, so a formally empty shell has one too.", "What a shell has below the lowest energy that is counted, as in the 2s bands of N, O and F, is left out, so its count can be short.", "Energies are from the valence-band top, and states are counted down to −12 eV. A shell may have gaps between its marks, so its centre is a mean and needn't be a level. Weight in a distant band can pull a mark far out, and the centre too.", "The shares of the highest filled and the lowest empty state are means over any states that are degenerate with them. Those within 0.3 eV can differ, since a flatter band nearby can outweigh that state.", "The rest of the states lies in shells that aren't named, such as most elements' outer s, or in no orbital, as between the atoms. Most metals' empty p shells aren't projected on, so their neighbours' counts and shares take in part of that weight.", "The d shell of Ac is wide enough to take in part of the neighbours' states, so its weight in the filled states can be too high.", "The f shell of Ac is empty in the free atom, so its count is mixed in from other states, and its weight in the filled states depends much on the projection.", "The values leave out spin–orbit coupling.", "The remaining notes are on the crystal's structure and ground state.", "The gap in r²SCAN is typically 20 to 30% too narrow, by our tests."], "values": {"filled_shells": {"Ac 6d": {"electrons_per_atom": 1.1, "centre_eV": -2.94, "lower_mark_eV": -4.2, "upper_mark_eV": -1.3}, "Ac 5f": {"electrons_per_atom": 0.4, "centre_eV": -2.29, "lower_mark_eV": -4.0, "upper_mark_eV": -0.9}, "Ti 3d": {"electrons_per_atom": 1.9, "centre_eV": -3.29, "lower_mark_eV": -4.3, "upper_mark_eV": -1.6}, "O 2p": {"electrons_per_atom": 4.9, "centre_eV": -2.22, "lower_mark_eV": -4.1, "upper_mark_eV": -0.5}}, "shares_within_0.3_eV_of_the_valence_band_top_percent": {"O 2p": 97, "Ac 5f": 1, "the rest": 1}, "shares_within_0.3_eV_of_the_conduction_band_bottom_percent": {"Ti 3d": 92, "O 2p": 5, "Ac 6d": 2, "Ac 5f": 1, "the rest": 1}, "shares_of_the_highest_filled_state_percent": {"O 2p": 98, "Ac 5f": 1, "the rest": 1}, "shares_of_the_lowest_empty_state_percent": {"Ti 3d": 94, "Ac 6d": 3, "O 2p": 1, "the rest": 1}}, "structure": {"cell": {"a": 5.534, "b": 7.784, "c": 5.531}, "sites": [["Na", "2a", 0, 0, 0], ["Ac", "2b", 0, 0.5, 0.0026], ["Ti", "4d", 0, 0.249, 0.4983], ["O", "2a", 0, 0, 0.5487], ["O", "2b", 0, 0.5, 0.4821], ["O", "8e", 0.2484, 0.2335, 0.2617]], "relaxed_in": "r²SCAN", "starting_structure": "a guess, made by putting other elements into another crystal's structure, and relaxing or resizing it with learned potentials"}, "ground_state": {"method": "r²SCAN", "program": "our DFT code", "energy_above_hull_meV_per_atom": 14, "magnetic_order": "none"}, "notes_on_the_results": {"notes": ["The remaining notes are on the crystal's structure and ground state.", "The crystal's relaxation began in space group Pmn2_1 with 20 atoms in the primitive cell, and ended within 0.03 Å of the higher symmetry of space group Imm2.", "The crystal lies 14 meV per atom above another structure of this formula, one from our own calculations in space group Amm2."]}, "run_times": {"this_property": ["Our DFT code, r²SCAN single point with density of states (10 atoms, 7×7×7 k-mesh, 14×14×14 k-mesh for the density of states): 49 s on 16 vCPUs (Intel Xeon)."]}}